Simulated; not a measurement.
{"material": "Pnma SrNbO₃(010) on Pnnm Bi₂O₂S(110)", "family": "metals on semiconductors and insulators", "design": {"substrate": "Bi2O2S", "film": "SrNbO3", "fit": 1}, "method": "One abrupt interface between two stoichiometric slabs in vacuum, at 0 K, with the film strained to the substrate. Indices are on the axes of each space group's standard setting. Each crystal was relaxed beforehand in r²SCAN+rVV10 in VASP. The learned potential PET-MAD ranked its faces and endings, and with D3 chose the arrangement, and but for magnetic metals and some other magnets set the film's thinning and inner displacements and each slab's far face, which DFT holds as they are. r²SCAN+rVV10 in our DFT code (PAW, 480 eV, dipole correction) relaxed up to 6 Å on each side of the interface, and the same atoms of each slab alone, for up to three pairs of endings. The values are those of the pair with the highest work of separation less the cost of its two cuts, which is the potential's less what the bare slabs gain in DFT. Band edges are those of the unstrained bulk crystals in HSE06, plus any spin–orbit shift, lined up by the atoms' potentials in each slab's middle, and followed to the interface along any field there. The spin–orbit shifts of Bi₂O₂S are HSE06's own, on that build. They're how far the whole zone's edges move, against the mean potential, when the coupling is turned on.", "check_against_measurements": {"summary": "The barriers were compared with published measurements on 249 pairs, whatever face was measured and with a pair's two barriers related by its measured gap, and were 0.45 eV off for electrons and 0.53 for holes (root mean square), with the largest misses on wide gaps. Their differences between two substrates under one metal beat predicting none, though for electrons only narrowly without the gaps of over 5 eV, but those between two metals on one substrate didn't: they were 0.44 eV off against 0.38, though 70% of those measured at 0.2 eV or more had the right sign. The works were compared with those of 62 pairs, mostly from liquid drops on ceramics or glass and then raised by 28% (the median by which the solid metals' calculated surface energies exceed their liquids' measured surface tensions), and were 0.76 J/m² too high on average, most of all on nitrides, SiC and diamond, and their differences were worse than predicting none (1.04 against 0.54 J/m²). The dipole is unchecked. Where two metals' barriers were calculated to differ by 0.65 eV or more, the measured difference was typically a third of that, so a ranking of metals is the calculation's, and may not hold in real contacts. The 25 electron barriers that were calculated at 0.6 eV or less, with 1.5 eV or more for holes, were 0.5 eV too low on average. About a fifth of the library was added after this comparison: most of its magnets, ordered alloys and semimetals, every crystal of over 24 atoms, and those with Pr, Nd or a noble gas. Eleven electron barriers with those metals, seven of them Cr's, were then 0.77 eV off, or 0.43 without Cr on BN, which was 2.2 eV too low. Three more were stopped unfinished.", "properties": {"electron barrier": {"bar": "missed, with an error in a change of substrate of 0.63 eV, against a bar of 0.40 and 1.31 for predicting no change", "least_change_taken_as_resolved": "0.65 eV"}, "hole barrier": {"bar": "missed, with an error in a change of substrate of 0.80 eV, against a bar of 0.40 and 1.71 for predicting no change", "least_change_taken_as_resolved": "0.8 eV"}}, "failed": {"a barrier's change between two metals on one substrate": "an error of 0.44 eV, against a bar of 0.40 and 0.38 for predicting no change", "work of separation": "an error in a change of 1.04 J/m², against a bar of 0.45 and 0.54 for predicting no change"}}, "known_limit": "Against measurements of liquid metals on crystals with a gap, this method's works of separation did worse than predicting no change. They are those of ideal, clean faces, and can be many times the measured ones, above all on diamond, SiC and nitrides.", "warnings": ["SrNbO₃ is taken to have no magnetic order, and so has no spin here, whether or not r²SCAN would give it a moment.", "Nothing tests how far the two crystals would react in time, or whether this interface could be grown. Other faces, endings or oxygen contents can give very different values."], "caution": "Some of these results are doubtful; see the notes after them.", "substrate": {"formula": "Bi2O2S", "space_group": "Pnnm", "lattice_lengths_A": [3.871, 11.922, 3.836], "face": "(110)", "cells_in_the_ending": 1, "outer_planes_before_relaxing": "Bi, BiO at 0.5 Å, O at 0.9 Å, S₂ at 1.6 Å", "on_the_relaxed_bare_face": "each element's outermost atom lies at a depth of 0.0 Å for Bi, 0.1 Å for O and 1.2 Å for S", "hse06_gap_eV": 1.23, "r2scan_rvv10_gap_without_spin_orbit_coupling_eV": 1.17, "spin_orbit_coupling_included": true, "bare_ionisation_energy_eV": 5.1, "bare_electron_affinity_eV": 3.88}, "film": {"formula": "SrNbO3", "space_group": "Pnma", "lattice_lengths_A": [5.676, 8.051, 5.684], "face": "(010)", "cells_in_the_ending": 1, "outer_planes_before_relaxing": "Nb₂O₄, Sr₂O₂ at 2.1 Å", "on_the_relaxed_bare_face": "each element's outermost atom lies at a depth of 0.0 Å for O, 0.5 Å for Nb and 2.3 Å for Sr", "note": "The lattice lengths are the unstrained crystal's, and the bare levels the strained film's.", "bare_work_function_eV": 2.27}, "fit": "3 cells of SrNbO₃(010) on 2 of Bi₂O₂S(110), with [10-1] along [001], in 96.2 Å² and 210 atoms; the film is strained by +4.0% and −4.5% in the plane and −0.5% along its normal", "values": {"electron_barrier_eV": null, "hole_barrier_eV": null, "work_of_separation_J_per_m2": 1.66, "shortest_distance_across_A": 1.83, "interface_dipole_eV": null}, "standard_errors": {"electron_barrier_eV": null, "hole_barrier_eV": null, "interface_dipole_eV": null}, "definitions": {"electron_barrier_eV": "The substrate's conduction edge less the Fermi level.", "hole_barrier_eV": "The Fermi level less the substrate's valence edge.", "work_of_separation_J_per_m2": "The energy to part the interface into two relaxed slabs, with the film still strained.", "shortest_distance_across_A": "The shortest distance between an atom of the substrate and one of the film.", "interface_dipole_eV": "How far joining raises the film's levels against the substrate's, from where a common vacuum level puts them.", "standard_errors": "Rough allowances for tied endings, a field in a slab, charge in r²SCAN's bands or a semimetal's gap on the k-mesh. They aren't statistical, and leave out the method's own error."}, "search": ["the learned potential PET-MAD, with D3's dispersion, relaxed 32 placings of 2 pairs of endings, and has a work of separation of 1.71 J/m² for this one", "Bi₂O₂S ends, before relaxing and in one cell of its face, in Bi, BiO at 0.5 Å, O at 0.9 Å, S₂ at 1.6 Å", "SrNbO₃ ends, before relaxing and in one cell of its face, in Nb₂O₄, Sr₂O₂ at 2.1 Å"], "other_endings": null, "bonding": "shortest distance across 1.83 Å (Nb–O, the film's atom first); contacts within 1.17 times their covalent radii and 0.7 Å of both atoms' shortest: Nb–O 4.2 per nm² at 1.83–1.88 Å, Nb–S 2.1 per nm² at 2.38–2.52 Å", "structure": {"cell_A": [[-7.671, 0.0, 0.0], [-3.836, -12.534, 0.0], [0.0, 0.0, 48.0]], "symbols": "Bi O Bi O S S O Bi O Bi Bi O Bi O S S O Bi O Bi Bi O Bi O S S O Bi O Bi Bi O Bi O S S O Bi O Bi Bi O Bi O S S O Bi O Bi Bi O Bi O S S O Bi O Bi Bi O Bi O S S O Bi O Bi Bi O Bi O S S O Bi O Bi Bi O Bi O S S O Bi O Bi Bi O Bi O S S O Bi O Bi Bi O Bi O S S O Bi O Bi Bi O Bi O S S O Bi O Bi Sr Sr O O O O Nb Nb O O Sr Sr O O O O Nb Nb O O Sr Sr O O O O Nb Nb O O Sr Sr O O O O Nb Nb O O Sr Sr O O O O Nb Nb O O Sr Sr O O O O Nb Nb O O Sr Sr O O O O Nb Nb O O Sr Sr O O O O Nb Nb O O Sr Sr O O O O Nb Nb O O", "substrate_atoms": 120, "positions_from_the_learned_potential_A": [[-7.82, -11.13, 7.25], [-5.76, -9.78, 7.33], [-5.78, -4.81, 7.54], [-7.68, -3.58, 7.73], [-7.66, -6.67, 8.59], [-5.69, -0.31, 8.46], [-7.68, -10.17, 9.17], [-5.78, -8.89, 9.29], [-5.76, -3.96, 9.52], [-7.69, -2.79, 9.8], [-7.69, -11.9, 10.73], [-5.75, -10.6, 11.06], [-5.76, -5.72, 11.19], [-7.67, -4.41, 11.41], [-7.67, -7.75, 12.16], [-5.75, -1.49, 12.16], [-7.67, -11.13, 12.87], [-5.75, -9.88, 13.17], [-5.75, -5.0, 13.29], [-7.67, -3.81, 13.77], [-7.67, -0.36, 14.23], [-5.75, -11.7, 14.71], [-5.75, -6.82, 14.83], [-7.67, -5.58, 15.14], [-7.67, -8.95, 15.84], [-5.75, -2.68, 15.84], [-7.67, -12.32, 16.55], [-5.75, -11.07, 16.86], [-5.75, -6.19, 16.97], [-7.67, -5.0, 17.45], [-7.67, -1.56, 17.91], [-5.75, -0.37, 18.39], [-5.75, -8.02, 18.51], [-7.67, -6.77, 18.82], [-7.67, -10.14, 19.52], [-5.75, -3.88, 19.52], [-7.67, -0.98, 20.23], [-5.75, -12.27, 20.54], [-5.75, -7.39, 20.65], [-7.67, -6.2, 21.14], [-7.67, -2.75, 21.59], [-5.75, -1.56, 22.07], [-5.75, -9.21, 22.19], [-7.67, -7.97, 22.5], [-7.64, -11.33, 23.34], [-5.78, -5.11, 23.19], [-7.72, -2.07, 24.11], [-5.75, -0.96, 24.27], [-5.79, -8.53, 24.37], [-7.7, -7.14, 24.6], [-8.01, -3.69, 25.72], [-5.4, -2.49, 25.99], [-5.6, -9.96, 25.94], [-7.46, -8.66, 26.61], [-9.11, -12.21, 28.22], [-5.71, -5.93, 26.61], [-1.79, -3.86, 28.96], [-6.73, -2.19, 27.89], [-5.67, -8.33, 28.91], [-7.5, -7.15, 28.25], [-3.98, -11.13, 7.25], [-9.59, -9.78, 7.33], [-1.95, -4.81, 7.54], [-3.84, -3.58, 7.73], [-3.82, -6.67, 8.59], [-1.86, -0.31, 8.46], [-3.84, -10.17, 9.17], [-9.61, -8.89, 9.29], [-1.92, -3.96, 9.52], [-3.85, -2.79, 9.8], [-3.86, -11.9, 10.73], [-9.59, -10.6, 11.06], [-1.92, -5.72, 11.19], [-3.84, -4.41, 11.41], [-3.84, -7.75, 12.16], [-1.92, -1.49, 12.16], [-3.84, -11.13, 12.87], [-9.59, -9.88, 13.17], [-1.92, -5.0, 13.29], [-3.84, -3.81, 13.77], [-3.84, -0.36, 14.23], [-9.59, -11.7, 14.71], [-9.59, -6.82, 14.83], [-3.84, -5.58, 15.14], [-3.84, -8.95, 15.84], [-1.92, -2.68, 15.84], [-3.84, -12.32, 16.55], [-9.59, -11.07, 16.86], [-1.92, -6.19, 16.97], [-3.84, -5.0, 17.45], [-3.84, -1.56, 17.91], [-1.92, -0.37, 18.39], [-9.59, -8.02, 18.51], [-3.84, -6.77, 18.82], [-3.84, -10.14, 19.52], [-1.92, -3.88, 19.52], [-3.84, -0.98, 20.23], [-9.59, -12.27, 20.54], [-9.59, -7.39, 20.65], [-3.84, -6.2, 21.14], [-3.84, -2.75, 21.59], [-1.92, -1.56, 22.07], [-9.59, -9.21, 22.19], [-3.84, -7.97, 22.5], [-3.99, -11.18, 23.78], [-1.98, -5.25, 23.22], [-3.85, -2.17, 23.84], [-1.96, -0.76, 24.14], [-9.51, -8.52, 24.36], [-3.64, -7.3, 24.69], [-4.02, -3.93, 25.13], [-2.35, -2.75, 26.18], [-9.43, -9.84, 26.93], [-3.88, -8.84, 26.53], [-1.14, -0.41, 28.28], [-1.93, -6.08, 26.72], [-4.56, -4.46, 28.97], [-3.01, -2.22, 28.18], [-9.09, -8.72, 28.78], [-3.97, -6.55, 28.41], [-3.34, -2.12, 40.66], [-3.34, -6.57, 40.62], [-8.76, -4.31, 40.75], [-5.61, -4.33, 40.75], [-3.35, -4.46, 39.14], [-8.99, -6.42, 38.8], [-5.25, -4.32, 38.79], [-1.44, -4.33, 38.79], [-7.18, -4.19, 38.38], [-1.54, -2.24, 38.76], [-7.19, -6.35, 36.74], [-7.2, -2.2, 36.72], [-1.76, -4.37, 36.78], [-4.92, -4.31, 36.78], [-1.45, -2.23, 34.81], [-7.18, -4.28, 35.24], [-1.42, -4.32, 34.75], [-5.26, -4.31, 34.76], [-9.08, -6.4, 34.79], [-3.34, -4.34, 34.45], [-3.35, -2.19, 32.71], [-3.38, -6.44, 32.64], [-8.7, -4.34, 32.83], [-5.6, -4.31, 32.83], [-3.31, -4.3, 31.42], [-9.14, -6.38, 30.8], [-5.2, -4.26, 30.73], [-1.43, -4.31, 30.73], [-7.15, -4.32, 30.6], [-1.41, -2.22, 31.08], [-3.34, -10.48, 40.66], [-7.17, -2.39, 40.62], [-4.92, -0.13, 40.75], [-1.78, -0.16, 40.75], [-7.18, -0.28, 39.14], [-5.15, -2.24, 38.8], [-1.42, -0.15, 38.79], [-5.28, -0.15, 38.79], [-3.35, -0.01, 38.38], [-9.21, -10.59, 38.76], [-3.36, -2.18, 36.74], [-7.2, -10.56, 36.72], [-5.6, -0.2, 36.78], [-1.09, -0.13, 36.78], [-9.13, -10.58, 34.8], [-3.35, -0.1, 35.16], [-5.27, -0.14, 34.75], [-1.43, -0.13, 34.77], [-5.24, -2.23, 34.78], [-7.18, -0.17, 34.44], [-3.38, -10.63, 32.7], [-7.13, -2.24, 32.64], [-4.98, -0.13, 32.78], [-1.7, -0.09, 32.81], [-7.16, -0.14, 31.11], [-5.2, -2.25, 30.89], [-1.42, -0.21, 30.8], [-5.24, -0.06, 30.7], [-3.33, -0.16, 30.64], [-9.12, -10.57, 30.98], [-7.17, -6.3, 40.66], [-7.17, -10.75, 40.62], [-4.92, -8.48, 40.75], [-9.45, -8.51, 40.75], [-7.18, -8.64, 39.14], [-5.15, -10.59, 38.8], [-9.09, -8.5, 38.79], [-5.28, -8.51, 38.79], [-3.35, -8.37, 38.38], [-5.38, -6.42, 38.76], [-3.36, -10.53, 36.74], [-3.37, -6.38, 36.72], [-5.6, -8.55, 36.78], [-8.76, -8.49, 36.78], [-5.29, -6.4, 34.8], [-3.36, -8.46, 35.19], [-5.28, -8.49, 34.76], [-9.11, -8.47, 34.76], [-5.25, -10.58, 34.8], [-7.2, -8.52, 34.44], [-7.17, -6.38, 32.58], [-7.2, -10.61, 32.71], [-4.99, -8.53, 32.81], [-9.46, -8.48, 32.8], [-7.24, -8.5, 31.23], [-5.3, -10.59, 30.92], [-9.18, -8.58, 30.78], [-5.33, -8.65, 30.75], [-3.42, -8.5, 30.65], [-5.23, -6.38, 30.93]], "relaxed_positions_A": [[-7.82, -11.13, 7.25], [-5.76, -9.78, 7.33], [-5.78, -4.81, 7.54], [-7.68, -3.58, 7.73], [-7.66, -6.67, 8.59], [-5.69, -0.31, 8.46], [-7.68, -10.17, 9.17], [-5.78, -8.89, 9.29], [-5.76, -3.96, 9.52], [-7.69, -2.79, 9.8], [-7.69, -11.9, 10.73], [-5.75, -10.6, 11.06], [-5.76, -5.72, 11.19], [-7.67, -4.41, 11.41], [-7.67, -7.75, 12.16], [-5.75, -1.49, 12.16], [-7.67, -11.13, 12.87], [-5.75, -9.88, 13.17], [-5.75, -5.0, 13.29], [-7.67, -3.81, 13.77], [-7.67, -0.36, 14.23], [-5.75, -11.7, 14.71], [-5.75, -6.82, 14.83], [-7.67, -5.58, 15.14], [-7.67, -8.95, 15.84], [-5.75, -2.68, 15.84], [-7.67, -12.32, 16.55], [-5.75, -11.07, 16.86], [-5.75, -6.19, 16.97], [-7.67, -5.0, 17.45], [-7.67, -1.56, 17.91], [-5.75, -0.37, 18.39], [-5.75, -8.02, 18.51], [-7.67, -6.77, 18.82], [-7.67, -10.14, 19.52], [-5.75, -3.88, 19.52], [-7.67, -0.98, 20.23], [-5.75, -12.27, 20.54], [-5.75, -7.39, 20.65], [-7.67, -6.2, 21.14], [-7.67, -2.75, 21.59], [-5.75, -1.56, 22.07], [-5.75, -9.21, 22.19], [-7.67, -7.97, 22.5], [-7.62, -11.16, 23.68], [-5.78, -5.22, 23.2], [-7.8, -2.25, 24.0], [-5.96, -0.77, 24.39], [-5.73, -8.58, 24.35], [-7.7, -6.96, 24.55], [-7.67, -3.75, 25.7], [-5.69, -2.81, 25.77], [-5.75, -10.05, 25.94], [-7.48, -8.82, 26.63], [-8.87, -12.19, 28.53], [-5.61, -5.99, 26.7], [-1.84, -3.91, 29.09], [-7.07, -1.37, 27.52], [-5.53, -8.37, 29.03], [-7.58, -7.33, 28.18], [-3.98, -11.13, 7.25], [-9.59, -9.78, 7.33], [-1.95, -4.81, 7.54], [-3.84, -3.58, 7.73], [-3.82, -6.67, 8.59], [-1.86, -0.31, 8.46], [-3.84, -10.17, 9.17], [-9.61, -8.89, 9.29], [-1.92, -3.96, 9.52], [-3.85, -2.79, 9.8], [-3.86, -11.9, 10.73], [-9.59, -10.6, 11.06], [-1.92, -5.72, 11.19], [-3.84, -4.41, 11.41], [-3.84, -7.75, 12.16], [-1.92, -1.49, 12.16], [-3.84, -11.13, 12.87], [-9.59, -9.88, 13.17], [-1.92, -5.0, 13.29], [-3.84, -3.81, 13.77], [-3.84, -0.36, 14.23], [-9.59, -11.7, 14.71], [-9.59, -6.82, 14.83], [-3.84, -5.58, 15.14], [-3.84, -8.95, 15.84], [-1.92, -2.68, 15.84], [-3.84, -12.32, 16.55], [-9.59, -11.07, 16.86], [-1.92, -6.19, 16.97], [-3.84, -5.0, 17.45], [-3.84, -1.56, 17.91], [-1.92, -0.37, 18.39], [-9.59, -8.02, 18.51], [-3.84, -6.77, 18.82], [-3.84, -10.14, 19.52], [-1.92, -3.88, 19.52], [-3.84, -0.98, 20.23], [-9.59, -12.27, 20.54], [-9.59, -7.39, 20.65], [-3.84, -6.2, 21.14], [-3.84, -2.75, 21.59], [-1.92, -1.56, 22.07], [-9.59, -9.21, 22.19], [-3.84, -7.97, 22.5], [-3.87, -11.39, 23.31], [-1.84, -5.28, 23.21], [-3.73, -2.25, 23.85], [-1.97, -0.94, 24.23], [-9.57, -8.6, 24.36], [-3.78, -7.36, 24.76], [-3.92, -3.86, 25.25], [-2.75, -2.48, 26.45], [-9.62, -10.17, 26.14], [-3.86, -8.99, 26.29], [-1.5, -0.08, 28.48], [-1.92, -6.13, 26.78], [-4.62, -4.37, 29.09], [-3.18, -2.18, 28.47], [-9.12, -8.64, 29.07], [-3.93, -6.45, 28.61], [-3.34, -2.08, 40.86], [-3.34, -6.53, 40.82], [-8.76, -4.27, 40.95], [-5.62, -4.29, 40.95], [-3.35, -4.42, 39.34], [-8.99, -6.37, 39.0], [-5.26, -4.28, 38.99], [-1.44, -4.29, 38.99], [-7.19, -4.15, 38.58], [-1.54, -2.2, 38.96], [-7.2, -6.31, 36.94], [-7.21, -2.16, 36.92], [-1.77, -4.33, 36.98], [-4.93, -4.27, 36.98], [-1.48, -2.2, 35.0], [-7.18, -4.23, 35.45], [-1.42, -4.28, 34.93], [-5.28, -4.27, 34.94], [-9.06, -6.36, 35.0], [-3.35, -4.34, 34.67], [-3.35, -2.17, 32.87], [-3.38, -6.4, 32.79], [-8.73, -4.29, 33.04], [-5.57, -4.26, 33.01], [-3.32, -4.25, 31.54], [-9.15, -6.31, 30.99], [-5.23, -4.21, 30.86], [-1.44, -4.26, 30.84], [-7.16, -4.29, 30.84], [-1.41, -2.19, 31.18], [-3.34, -10.44, 40.86], [-7.18, -2.35, 40.82], [-4.93, -0.09, 40.95], [-1.78, -0.12, 40.95], [-7.19, -0.24, 39.34], [-5.15, -2.2, 39.0], [-1.42, -0.1, 38.99], [-5.28, -0.11, 38.99], [-3.35, 0.03, 38.58], [-9.22, -10.55, 38.96], [-3.36, -2.14, 36.94], [-7.21, -10.52, 36.92], [-5.6, -0.15, 36.98], [-1.09, -0.09, 36.98], [-9.16, -10.54, 34.99], [-3.35, -0.05, 35.39], [-5.27, -0.11, 34.95], [-1.43, -0.09, 34.98], [-5.22, -2.2, 34.98], [-7.19, -0.17, 34.68], [-3.38, -10.56, 32.89], [-7.15, -2.2, 32.82], [-5.0, -0.12, 33.02], [-1.66, -0.07, 33.02], [-7.16, -0.11, 31.37], [-5.24, -2.22, 30.99], [-1.42, -0.12, 31.0], [-5.25, -0.02, 30.86], [-3.34, -0.18, 31.04], [-9.12, -10.54, 31.23], [-7.18, -6.26, 40.86], [-7.18, -10.71, 40.82], [-4.93, -8.44, 40.95], [-9.45, -8.47, 40.95], [-7.19, -8.6, 39.34], [-5.15, -10.55, 39.0], [-9.09, -8.46, 38.99], [-5.28, -8.47, 38.99], [-3.35, -8.33, 38.58], [-5.38, -6.37, 38.96], [-3.36, -10.49, 36.94], [-3.37, -6.34, 36.92], [-5.6, -8.51, 36.98], [-8.76, -8.45, 36.98], [-5.32, -6.37, 34.99], [-3.36, -8.4, 35.44], [-5.28, -8.45, 34.95], [-9.12, -8.43, 34.95], [-5.22, -10.54, 34.99], [-7.2, -8.52, 34.7], [-7.18, -6.35, 32.75], [-7.19, -10.58, 32.9], [-5.05, -8.47, 33.03], [-9.43, -8.41, 33.05], [-7.23, -8.47, 31.42], [-5.31, -10.57, 31.09], [-9.16, -8.59, 30.9], [-5.33, -8.62, 30.85], [-3.42, -8.49, 31.02], [-5.23, -6.32, 31.03]], "largest_force_eV_per_A": 0.615}, "notes_on_the_results": {"warnings": ["The Fermi level has reached r²SCAN's own conduction band, whose carriers hold it back, so the barriers are less sure. The edges are read just behind the relaxed atoms.", "The joined cell has rearranged, moving an atom of O in Bi₂O₂S by 2.4 Å, and another search could end elsewhere.", "The crystals have begun to react or mix, and the values include that. These atoms have lost at least half of their shortest bonds to their own crystal, and are bonded to the other: 2 S of Bi₂O₂S (from Bi to Nb) and 2 O of Bi₂O₂S (from Bi to Nb).", "In the joined cell, through much of the slab of SrNbO₃, some distances between neighbours have changed by about 0.4 Å beyond any strain, so it may no longer have the structure that is named.", "Relaxation hadn't settled in the joined cell (0.61 eV/Å).", "The comparison with measurements had no search of the whole zone, and took every spin–orbit shift from r²SCAN, so it doesn't test how the edges of Bi₂O₂S are found here."], "why_null": "Values of electron_barrier_eV, hole_barrier_eV, interface_dipole_eV and other_endings that aren't known to be sound are left out."}, "run_times": ["structure search with the learned potential PET-MAD and D3 (210 atoms): 698 s on 16 vCPUs (AMD EPYC).", "r²SCAN+rVV10 potentials and edges of a bulk crystal in our DFT code (10 atoms): 5 s on 16 vCPUs (AMD EPYC).", "HSE06 band edges of a bulk crystal in our DFT code (10 atoms): 12 s on 16 vCPUs (AMD EPYC).", "r²SCAN+rVV10 relaxation of a slab in our DFT code, 5 runs (90 to 210 atoms): 439 to 7,455 s each on 16 vCPUs (Intel Xeon).", "r²SCAN+rVV10 single point of a slab in our DFT code (210 atoms): 2,385 s on 60 vCPUs (Intel Xeon).", "r²SCAN+rVV10 relaxation of a slab in our DFT code, 2 runs (120 to 210 atoms): 122 to 751 s each on 16 vCPUs (AMD EPYC, Intel Xeon).", "r²SCAN+rVV10 single point of a slab in our DFT code (120 atoms): 259 s on 16 vCPUs (Intel Xeon).", "r²SCAN+rVV10 single point of a slab in our DFT code, 2 runs (90 atoms): 394 to 675 s each on 16 vCPUs (Intel Xeon).", "r²SCAN+rVV10 single point of a slab in our DFT code (210 atoms): 369 s on 60 vCPUs (Intel Xeon).", "HSE06 band edges of Bi₂O₂S, at listed points and over the zone, in our DFT code (10 atoms): 16 s on 16 vCPUs (AMD EPYC).", "HSE06 band edges of Bi₂O₂S over the zone, without and with spin–orbit coupling, each started from r²SCAN, in our DFT code (10 atoms): 203 s on 16 vCPUs (Intel Xeon)."]}